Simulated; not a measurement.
{"formula": "Ca9Al4", "space_group": "I4/m", "property": "magnetic ground state among collinear orders", "method": {"name": "r²SCAN", "program": "dft", "known_error": "On metals with no moment on V to Ni or in an f shell in our tests, it told rightly whether a magnet has a net moment or is an antiferromagnet in 4 of 7, gave moments to 7 of 18 that have no magnetic order, and made weak magnets' moments several times too large. Its competing phases and elements may have used any of our builds. Put on one zero, their energies agreed within 0.13 meV per atom in nine of ten, but about one magnetic run in fifty ended in another state."}, "notes": ["The moments are spins alone, and a site's is that within a sphere whose radius is about 0.4 of its atom's shortest bond.", "A label such as Ca1 counts that element's sites, in the structure's order."], "caution": "Some of these results are doubtful; see the notes after them.", "values": {"magnetic_order": "antiferromagnetic", "kind_of_order_is_decided_in_this_method": true, "net_moment_μB_per_formula_unit": 0.0, "site_moments_μB": {"Ca1": [0.05, -0.05]}, "list_of_orders": [{"order": "the ground state's order", "energy_meV_per_magnetic_atom": -85}, {"order": "parallel spins", "energy_meV_per_magnetic_atom": -84}, {"order": "no moments", "energy_meV_per_magnetic_atom": 0}]}, "structure": {"cell": {"a": 12.413, "c": 5.323}, "sites": [["Ca", "2a", 0, 0, 0], ["Ca", "8h", 0.1129, 0.3793, 0], ["Ca", "8h", 0.3115, 0.6045, 0], ["Al", "8h", 0.0989, 0.7629, 0]], "relaxed_in": "r²SCAN", "starting_structure": "a guess, made by putting other elements into a structure that a learned potential had relaxed, and scaling its cell"}, "ground_state": {"method": "r²SCAN", "program": "dft", "energy_above_hull_meV_per_atom": 37}, "notes_on_the_results": {"notes": ["By their coarse meshes of k-points, the list's energies can be several meV off.", "Spins are parallel out to 5.32 Å, and opposed in all of the Ca1–Ca1 pairs at 9.17 Å and in none at 10.65 Å. The spins form alternating (100) layers, 6.2 Å apart. Only some starts reach its moments, and DFT often gives such a metal moments that the real one lacks, so this one's may not be real.", "This is the lowest state found from eight collinear starts. The list's distances and energies, per magnetic atom, are from rougher runs with fewer k-points, on the structure relaxed from parallel spins. With the full k-points, and relaxed only where that promised a gain, this state lies 6.6 meV per magnetic atom below parallel spins. Relaxing this order promised next to no gain, so its structure is the one to which the parallel start relaxed. Most of the moment lies outside the spheres of the atoms that count as magnetic, so these energies aren't couplings between those atoms' spins. The atoms that count as magnetic here are 1/9 of the Ca."]}}